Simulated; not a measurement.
{"property": "energy of slip along a plane", "host": "CdSe", "host_structure": "zinc-blende", "slip": "slip by 1/2[1 -1 0] on (1 1 1), in the shuffle set", "series": ["The slip by 1/2[1 -1 0] on (1 1 1), in the shuffle set in zinc-blende crystals", "Slip in zinc-blende CdSe"], "definition": "It's the generalised stacking-fault energy: the excess over the perfect crystal, for each unit of area, as the crystal above a plane slips on that below. Its highest value is the unstable fault energy, and isn't a dislocation's Peierls barrier. On the straight path the atoms and the cell relax only along the normal. Its second half mirrors its first. On the free path they also relax sideways, at right angles to the vector. No atom relaxes along the vector, and the plane keeps its smallest cell, so a lower route may exist.", "method": "r²SCAN, with plane waves and PAW, in a leaning periodic cell of 12 atoms with no vacuum, and one slip plane in its 21 Å. The learned potential PET-MAD mapped 165 shifts, up to 1.5 Å to either side of the straight path. Its lowest route gave the free path's starts. The plane waves faded out smoothly about a cutoff of 450 eV, with Gaussian smearing of 0.05 eV, and energies are taken to zero width. It was relaxed on 6×6×1 (generalised) k-points, and its energy is on 11×11×1 (generalised). The DFT code's search for lower electronic states ran on each final structure, and included magnetic ones. HSE06, PBEsol and LDA repeated the highest points as single points on r²SCAN's structures, at 300, 300 and 300 eV. The structures were scaled by 0.992 for PBEsol and 0.980 for LDA, which brings the pure host to that functional's own volume. HSE06 took the coarser mesh, and its energies add r²SCAN's change from that to the finer one. There is no spin–orbit coupling, and no vibration or temperature. Neighbours are listed out to 3.24 Å, or to 1.22 times the nearest one's distance if that is more.", "known_errors": "The energy of slip hasn't been checked against measurements. Cells half as long again moved six curves' tops by 0.3% on average. A search on a wider grid, with about four times the points, found no lower unbroken path for any of 20 curves drawn at random.", "geometry_r2SCAN": {"vector_in_the_printed_cells_ang": [2.168, -3.756, 0.0], "its_length_ang": 4.337, "gap_between_the_atomic_planes_ang": 2.656}, "straight_path": {"highest_energy_mJ_per_m2": {"r2SCAN": 495, "HSE06": 536, "PBEsol": 472, "LDA": 491}, "agreement": "The methods agree on the sign. They span 64, or 13% of their mean size.", "its_share_of_the_vector": 0.5, "steepest_slope_r2SCAN_GPa": 3.88, "curve_r2SCAN": {"share_of_the_vector": [0.062, 0.125, 0.188, 0.25, 0.312, 0.375, 0.438, 0.5], "energy_mJ_per_m2": [10.8, 43.5, 98.6, 176, 273, 377, 462, 495], "restoring_stress_GPa": [0.8, 1.61, 2.44, 3.25, 3.81, 3.69, 2.37, 0.0], "expansion_along_the_normal_ang": [0.0, -0.02, -0.04, -0.06, -0.08, -0.09, -0.09, -0.09], "gap_on_the_mesh_eV": [1.63, 1.61, 1.58, 1.53, 1.46, 1.37, 1.3, 1.26], "shortest_distance_across_the_plane_ang": ["Cd–Se 2.66", "Cd–Se 2.67", "Cd–Se 2.70", "Cd–Se 2.74", "Cd–Se 2.80", "Cd–Se 2.90", "Cd–Se 3.04", "Cd–Se 3.21"]}, "at_the_highest_point_r2SCAN": {"on_the_coarser_mesh_mJ_per_m2": 495, "nearest_inequivalent_atoms": [{"element": "Cd", "height_ang": -4.81, "neighbours_ang": "4 Se at 2.657", "bader_charge_e": 0.81}, {"element": "Se", "height_ang": -2.15, "neighbours_ang": "1 Cd at 2.659, 3 Cd at 2.684", "bader_charge_e": -0.79}, {"element": "Cd", "height_ang": -1.18, "neighbours_ang": "3 Se at 2.684, 2 Se at 3.210", "bader_charge_e": 0.87}, {"element": "Se", "height_ang": 1.18, "neighbours_ang": "3 Cd at 2.697, 2 Cd at 3.210", "bader_charge_e": -0.88}, {"element": "Cd", "height_ang": 2.19, "neighbours_ang": "1 Se at 2.648, 3 Se at 2.697", "bader_charge_e": 0.8}, {"element": "Se", "height_ang": 4.83, "neighbours_ang": "1 Cd at 2.648, 3 Cd at 2.654", "bader_charge_e": -0.81}], "cell_ang": [[4.337, 0.0, 0.0], [2.168, 3.756, 0.0], [-1.084, 1.878, 21.153]], "atoms_ang": ["Se 2.168 3.756 1.374", "Cd 2.168 1.252 2.259", "Se 2.168 1.252 4.915", "Cd 4.337 2.504 5.803", "Se 4.337 2.504 8.462", "Cd 2.168 3.756 9.430", "Se 3.253 1.878 11.798", "Cd 1.084 3.130 12.800", "Se 1.084 3.130 15.448", "Cd 3.253 4.382 16.329", "Se 3.253 4.382 18.986", "Cd 3.253 1.878 19.871"]}}, "free_path": "It leapt 3.0 Å sideways between two points, past a ridge that wasn't calculated, so it gives no barrier.", "perfect_crystal_r2SCAN": {"space_group": "F-43m (216)", "unstrained_cell_to_which_the_indices_refer": {"a_ang": 6.133, "b_ang": 6.133, "c_ang": 6.133, "alpha": 90.0, "beta": 90.0, "gamma": 90.0}, "bulk_modulus_at_fixed_shape_and_sites_GPa": 52, "unstrained_gap_eV": 1.05, "atoms": [{"element": "Se", "neighbours_ang": "4 Cd at 2.656", "bader_charge_e": -0.82}, {"element": "Cd", "neighbours_ang": "4 Se at 2.656", "bader_charge_e": 0.82}]}, "run_times": ["r²SCAN relaxation of the perfect crystal, in the DFT code (2 atoms): 11 s on 8 vCPUs (AMD EPYC).", "a search of paths of slip on the learned potential PET-MAD (8 atoms): 25 s on 16 vCPUs (AMD EPYC).", "r²SCAN single points of the perfect crystal, in the DFT code (12 atoms): 22 s on 8 vCPUs (AMD EPYC).", "r²SCAN relaxations and single points along a slip, in the DFT code, 3 runs (12 atoms): 127 to 1,418 s each on 16 vCPUs (AMD EPYC, AMD EPYC 9755, Intel Xeon).", "HSE06 single points on r²SCAN's structures, in the DFT code (12 atoms): 413 s on 16 vCPUs (Intel Xeon).", "PBEsol search for the perfect crystal's volume, in the DFT code (2 atoms): 5 s on 8 vCPUs (AMD EPYC).", "PBEsol single points on r²SCAN's structures, in the DFT code (12 atoms): 50 s on 16 vCPUs (Intel Xeon).", "LDA search for the perfect crystal's volume, in the DFT code (2 atoms): 4 s on 8 vCPUs (AMD EPYC).", "LDA single points on r²SCAN's structures, in the DFT code (12 atoms): 74 s on 16 vCPUs (AMD EPYC 9755)."]}